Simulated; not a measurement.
{"formula": "Ba4Ga2Te2S5", "space_group": "P4/mbm", "property": "Bader charges", "method": {"name": "r²SCAN+rVV10, with Bader's analysis of the density", "program": "our DFT code", "known_error": "In our tests on over 100 crystals, our DFT code's and VASP's mean charges of an element differed by 0.01 e in the median, and by about 0.3 e at most, in perchlorates, where our DFT code's match a calculation with all the electrons."}, "notes": ["Sites are numbered by element in the order of the structure's list, and are given only where an element's atoms differ by 0.05 e or more.", "A Bader charge is not an oxidation state: in a salt it's usually smaller, and in an alloy it also counts how the atoms share the space.", "Our own script averages the atoms' charges, and gives any maximum of the density on a bond between two like atoms of a non-metal or metalloid to those atoms.", "The values leave out spin–orbit coupling.", "The remaining notes are on the crystal's structure and ground state.", "The gap in r²SCAN+rVV10 is typically 20 to 30% too narrow, by our tests.", "With spin–orbit coupling a gap in r²SCAN+rVV10 is usually too narrow, so it needn't be nearer the real one than the gap without."], "values": {"mean_charges_e": {"Ba": 1.47, "Ga": 1.02, "Te": -0.79, "S": -1.26}, "charges_of_unlike_sites_e": {"S1": -1.39, "S2": -1.23}, "mean_basin_volumes_Å3": {"Ba": 26.3, "Ga": 14.4, "Te": 41.3, "S": 30.0}}, "structure": {"cell": {"a": 8.311, "c": 10.62}, "sites": [["Ba", "4e", 0, 0, 0.2918], ["Ba", "4g", 0.1596, 0.6596, 0], ["Ga", "4f", 0, 0.5, 0.3371], ["Te", "4h", 0.1717, 0.6717, 0.5], ["S", "2a", 0, 0, 0], ["S", "8k", 0.35, 0.85, 0.2037]], "relaxed_in": "r²SCAN+rVV10", "starting_structure": "a guess, made by putting other elements into another crystal's structure, and relaxing or resizing it with learned potentials"}, "ground_state": {"method": "r²SCAN+rVV10", "program": "our DFT code", "energy_above_hull_meV_per_atom": 0, "magnetic_order": "none"}, "run_times": {"this_property": ["Our DFT code, r²SCAN+rVV10 single point with Bader charges (26 atoms, 64 k-points): 22 s on 16 vCPUs (AMD EPYC)."]}}